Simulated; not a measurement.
{"material": "P6/mmm SrAg₅(0001) on P-3m1 La₂O₃(0001)", "family": "metals on semiconductors and insulators", "design": {"substrate": "La2O3", "film": "SrAg5", "fit": 1}, "method": "One abrupt interface between two stoichiometric slabs in vacuum, at 0 K, with the film strained to the substrate. Indices are on the axes of each space group's standard setting. Each crystal was relaxed beforehand in r²SCAN+rVV10 in VASP. The learned potential PET-MAD ranked its faces and endings, and with D3 chose the arrangement, and but for magnetic metals and some other magnets set the film's thinning and inner displacements and each slab's far face, which DFT holds as they are. r²SCAN+rVV10 in our DFT code (PAW, 480 eV, dipole correction) relaxed up to 6 Å on each side of the interface, and the same atoms of each slab alone, for up to three pairs of endings. The values are those of the pair with the highest work of separation less the cost of its two cuts, which is the potential's less what the bare slabs gain in DFT. Band edges are those of the unstrained bulk crystals in HSE06, plus any spin–orbit shift from r²SCAN in VASP, lined up by the atoms' potentials in each slab's middle, and followed to the interface along any field there.", "check_against_measurements": {"summary": "The barriers were compared with published measurements on 249 pairs, whatever face was measured and with a pair's two barriers related by its measured gap, and were 0.45 eV off for electrons and 0.53 for holes (root mean square), with the largest misses on wide gaps. Their differences between two substrates under one metal beat predicting none, though for electrons only narrowly without the gaps of over 5 eV, but those between two metals on one substrate didn't: they were 0.44 eV off against 0.38, though 70% of those measured at 0.2 eV or more had the right sign. The works were compared with those of 62 pairs, mostly from liquid drops on ceramics or glass and then raised by 28% (the median by which the solid metals' calculated surface energies exceed their liquids' measured surface tensions), and were 0.76 J/m² too high on average, most of all on nitrides, SiC and diamond, and their differences were worse than predicting none (1.04 against 0.54 J/m²). The dipole is unchecked. Where two metals' barriers were calculated to differ by 0.65 eV or more, the measured difference was typically a third of that, so a ranking of metals is the calculation's, and may not hold in real contacts. The 25 electron barriers that were calculated at 0.6 eV or less, with 1.5 eV or more for holes, were 0.5 eV too low on average. About a fifth of the library was added after this comparison: most of its magnets, ordered alloys and semimetals, every crystal of over 24 atoms, and those with Pr, Nd or a noble gas. Eleven electron barriers with those metals, seven of them Cr's, were then 0.77 eV off, or 0.43 without Cr on BN, which was 2.2 eV too low. Three more were stopped unfinished.", "properties": {"electron barrier": {"bar": "missed, with an error in a change of substrate of 0.63 eV, against a bar of 0.40 and 1.31 for predicting no change", "least_change_taken_as_resolved": "0.65 eV"}, "hole barrier": {"bar": "missed, with an error in a change of substrate of 0.80 eV, against a bar of 0.40 and 1.71 for predicting no change", "least_change_taken_as_resolved": "0.8 eV"}}, "failed": {"a barrier's change between two metals on one substrate": "an error of 0.44 eV, against a bar of 0.40 and 0.38 for predicting no change", "work of separation": "an error in a change of 1.04 J/m², against a bar of 0.45 and 0.54 for predicting no change"}}, "known_limit": "Against measurements of liquid metals on crystals with a gap, this method's works of separation did worse than predicting no change. They are those of ideal, clean faces, and can be many times the measured ones, above all on diamond, SiC and nitrides.", "warnings": ["Nothing tests how far the two crystals would react in time, or whether this interface could be grown. Other faces, endings or oxygen contents can give very different values."], "substrate": {"formula": "La2O3", "space_group": "P-3m1", "lattice_lengths_A": [3.924, 3.924, 6.077], "face": "(0001)", "cells_in_the_ending": 1, "outer_planes_before_relaxing": "O, La at 0.7 Å, O at 2.1 Å", "on_the_relaxed_bare_face": "each element's outermost atom lies at a depth of 0.0 Å for O and 0.6 Å for La", "hse06_gap_eV": 5.27, "r2scan_rvv10_gap_without_spin_orbit_coupling_eV": 4.18, "spin_orbit_coupling_included": true, "bare_ionisation_energy_eV": 6.37, "bare_electron_affinity_eV": 1.09}, "film": {"formula": "SrAg5", "space_group": "P6/mmm", "lattice_lengths_A": [5.697, 5.697, 4.548], "face": "(0001)", "cells_in_the_ending": 1, "outer_planes_before_relaxing": "SrAg₂, Ag₃ at 2.3 Å", "on_the_relaxed_bare_face": "each element's outermost atom lies at a depth of 0.0 Å for Ag and 0.2 Å for Sr", "note": "The lattice lengths are the unstrained crystal's, and the bare levels the strained film's.", "bare_work_function_eV": 3.6}, "fit": "4 cells of SrAg₅(0001) on 9 of La₂O₃(0001), with [2-1-10] along [11-20], in 120.0 Å² and 207 atoms; the film is strained by +3.3% and +3.3% in the plane and −2.6% along its normal", "values": {"electron_barrier_eV": 1.72, "hole_barrier_eV": 3.55, "work_of_separation_J_per_m2": 0.75, "shortest_distance_across_A": 2.44, "interface_dipole_eV": 0.79}, "standard_errors": {"electron_barrier_eV": 0.22, "hole_barrier_eV": 0.22, "interface_dipole_eV": 0.06, "shortest_distance_across_A": 0.06}, "definitions": {"electron_barrier_eV": "The substrate's conduction edge less the Fermi level.", "hole_barrier_eV": "The Fermi level less the substrate's valence edge.", "work_of_separation_J_per_m2": "The energy to part the interface into two relaxed slabs, with the film still strained.", "shortest_distance_across_A": "The shortest distance between an atom of the substrate and one of the film.", "interface_dipole_eV": "How far joining raises the film's levels against the substrate's, from where a common vacuum level puts them.", "standard_errors": "Rough allowances for tied endings, a field in a slab, charge in r²SCAN's bands or a semimetal's gap on the k-mesh. They aren't statistical, and leave out the method's own error."}, "search": ["the learned potential PET-MAD, with D3's dispersion, relaxed 32 placings of 2 pairs of endings, and has a work of separation of 0.95 J/m² for this one", "La₂O₃ ends, before relaxing and in one cell of its face, in O, La at 0.7 Å, O at 2.1 Å", "SrAg₅ ends, before relaxing and in one cell of its face, in SrAg₂, Ag₃ at 2.3 Å"], "other_endings": ["in the same DFT with SrAg₅ ending in Ag₃, SrAg₂ at 2.3 Å, which ranks 0.01 J/m² behind: electron barrier 2.15 eV, hole barrier 3.12 eV, dipole +0.92 eV and work of separation 0.74 J/m², with a bare work function of 4.16 eV for SrAg₅ and Ag–O nearest across (its joined cell's furthest atom, of Sr, moved 1.66 Å; less sure, for a rearranged joined cell)", "another pair of endings ties with the first, in this ranking or in the potential's alone, so its values could have come first"], "bonding": "shortest distance across 2.44 Å (Sr–O, the film's atom first); contacts within 1.17 times their covalent radii and 0.7 Å of both atoms' shortest: Sr–O 3.3 per nm² at 2.44–2.64 Å, Ag–La 10.0 per nm² at 3.19–3.99 Å", "structure": {"cell_A": [[11.772, 0.0, 0.0], [-5.886, 10.195, 0.0], [0.0, 0.0, 43.2]], "symbols": "O La O La O O La O La O O La O La O O La O La O O La O La O O La O La O O La O La O O La O La O O La O La O O La O La O O La O La O O La O La O O La O La O O La O La O O La O La O O La O La O O La O La O O La O La O O La O La O O La O La O O La O La O O La O La O O La O La O O La O La O O La O La O O La O La O O La O La O Ag Ag Ag Sr Ag Ag Ag Ag Ag Sr Ag Ag Ag Ag Ag Sr Ag Ag Ag Ag Ag Sr Ag Ag Ag Ag Ag Sr Ag Ag Ag Ag Ag Sr Ag Ag Ag Ag Ag Sr Ag Ag Ag Ag Ag Sr Ag Ag Ag Ag Ag Sr Ag Ag Ag Ag Ag Sr Ag Ag Ag Ag Ag Sr Ag Ag Ag Ag Ag Sr Ag Ag", "substrate_atoms": 135, "positions_from_the_learned_potential_A": [[-0.0, 2.26, 6.66], [1.96, 1.13, 7.29], [0.0, 0.01, 8.82], [-0.0, 2.26, 10.32], [1.96, 1.13, 10.99], [-0.0, 2.27, 12.76], [1.96, 1.13, 13.42], [0.0, 0.0, 14.91], [-0.0, 2.27, 16.4], [1.96, 1.13, 17.05], [0.02, 2.3, 18.97], [2.02, 1.18, 19.48], [11.73, 0.01, 21.08], [0.04, 2.2, 22.4], [1.77, 0.94, 23.44], [-1.96, 5.66, 6.66], [-0.0, 4.53, 7.29], [-1.96, 3.4, 8.82], [-1.96, 5.66, 10.32], [0.0, 4.53, 10.99], [-1.96, 5.66, 12.76], [-0.0, 4.53, 13.42], [-1.96, 3.4, 14.91], [-1.96, 5.66, 16.4], [-0.0, 4.53, 17.05], [-2.0, 5.64, 18.85], [-0.05, 4.57, 19.52], [9.52, 3.2, 21.07], [-1.88, 5.73, 22.41], [0.09, 4.49, 22.02], [-3.93, 9.06, 6.66], [-1.96, 7.92, 7.29], [-3.92, 6.8, 8.82], [-3.93, 9.06, 10.32], [-1.96, 7.93, 10.99], [-3.92, 9.06, 12.76], [-1.96, 7.93, 13.42], [-3.92, 6.8, 14.91], [-3.92, 9.06, 16.4], [-1.96, 7.93, 17.05], [-3.96, 9.09, 18.92], [-1.97, 7.93, 19.43], [7.82, 6.73, 21.14], [-3.89, 9.04, 22.35], [-2.01, 7.97, 23.21], [3.92, 2.26, 6.66], [5.88, 1.13, 7.29], [3.93, 0.01, 8.82], [3.92, 2.26, 10.32], [5.89, 1.13, 10.99], [3.92, 2.27, 12.76], [5.89, 1.13, 13.42], [-1.96, 10.2, 14.91], [3.92, 2.27, 16.4], [5.89, 1.13, 17.05], [3.98, 2.27, 18.81], [5.92, 1.14, 19.49], [3.97, 0.08, 21.14], [4.0, 2.22, 22.67], [5.93, 0.88, 23.47], [1.96, 5.66, 6.66], [3.92, 4.53, 7.29], [1.96, 3.4, 8.82], [1.96, 5.66, 10.32], [3.93, 4.53, 10.99], [1.96, 5.66, 12.76], [3.92, 4.53, 13.42], [1.96, 3.4, 14.91], [1.96, 5.66, 16.4], [3.92, 4.53, 17.05], [1.97, 5.66, 19.04], [3.98, 4.5, 19.52], [2.42, 3.15, 21.16], [2.08, 5.6, 22.41], [3.86, 4.57, 23.49], [-0.0, 9.06, 6.66], [1.96, 7.92, 7.29], [0.0, 6.8, 8.82], [-0.0, 9.06, 10.32], [1.96, 7.93, 10.99], [-0.0, 9.06, 12.76], [1.96, 7.93, 13.42], [-0.0, 6.8, 14.91], [-0.0, 9.06, 16.4], [1.96, 7.93, 17.05], [0.0, 9.11, 18.85], [1.89, 7.95, 19.52], [-0.36, 7.02, 20.9], [-0.0, 8.98, 22.41], [2.05, 7.88, 22.02], [7.85, 2.26, 6.66], [9.81, 1.13, 7.29], [7.85, 0.01, 8.82], [7.85, 2.26, 10.32], [9.81, 1.13, 10.99], [7.85, 2.27, 12.76], [9.81, 1.13, 13.42], [1.96, 10.2, 14.91], [7.85, 2.27, 16.4], [9.81, 1.13, 17.05], [7.81, 2.29, 18.78], [9.76, 1.16, 19.5], [7.85, 0.36, 21.07], [7.89, 2.25, 22.61], [10.09, 0.97, 23.44], [5.88, 5.66, 6.66], [7.85, 4.53, 7.29], [5.89, 3.4, 8.82], [5.88, 5.66, 10.32], [7.85, 4.53, 10.99], [5.89, 5.66, 12.76], [7.85, 4.53, 13.42], [5.89, 3.4, 14.91], [5.89, 5.66, 16.4], [7.85, 4.53, 17.05], [5.92, 5.62, 18.81], [7.85, 4.5, 19.49], [5.95, 3.38, 21.38], [5.97, 5.61, 22.66], [8.1, 4.63, 23.47], [3.92, 9.06, 6.66], [5.88, 7.92, 7.29], [3.93, 6.8, 8.82], [3.92, 9.06, 10.32], [5.89, 7.93, 10.99], [3.92, 9.06, 12.76], [5.89, 7.93, 13.42], [3.92, 6.8, 14.91], [3.92, 9.06, 16.4], [5.89, 7.93, 17.05], [3.9, 9.02, 18.96], [5.88, 7.86, 19.48], [4.37, 6.52, 21.17], [4.01, 9.05, 22.42], [5.97, 8.2, 23.45], [0.11, 5.04, 36.54], [1.58, 2.5, 36.54], [-1.36, 2.5, 36.54], [-2.83, 5.04, 34.49], [0.11, 3.34, 34.35], [8.94, 1.65, 34.35], [0.11, 5.04, 32.15], [1.58, 2.49, 32.15], [-1.36, 2.49, 32.15], [-2.84, 5.03, 30.04], [0.1, 3.33, 29.95], [8.97, 1.63, 29.92], [0.09, 5.08, 27.78], [1.53, 2.52, 27.72], [-1.32, 2.51, 27.69], [8.77, 4.95, 25.8], [0.12, 3.68, 25.4], [9.04, 1.59, 25.51], [5.99, 5.04, 36.54], [7.47, 2.5, 36.54], [4.52, 2.5, 36.54], [3.06, 5.04, 34.49], [6.0, 3.34, 34.35], [3.06, 1.65, 34.35], [6.0, 5.04, 32.15], [7.47, 2.49, 32.15], [4.53, 2.49, 32.15], [3.05, 5.05, 30.06], [5.99, 3.35, 29.9], [3.04, 1.61, 29.92], [6.0, 5.09, 27.7], [7.52, 2.48, 27.72], [4.48, 2.47, 27.7], [3.22, 4.94, 25.83], [6.02, 3.34, 25.52], [2.87, 1.6, 25.54], [-2.83, 10.14, 36.54], [-1.36, 7.59, 36.54], [-4.31, 7.59, 36.54], [-5.77, 10.14, 34.49], [-2.83, 8.44, 34.35], [6.0, 6.74, 34.35], [-2.83, 10.14, 32.15], [-1.36, 7.59, 32.15], [-4.3, 7.59, 32.15], [-5.76, 10.14, 29.95], [-2.83, 8.43, 29.93], [6.02, 6.77, 29.92], [-2.83, 10.08, 27.67], [-1.31, 7.56, 27.71], [-4.26, 7.62, 27.67], [-5.8, 10.16, 25.32], [-2.59, 8.31, 25.43], [5.93, 6.92, 25.53], [3.05, 10.14, 36.54], [4.52, 7.59, 36.54], [1.58, 7.59, 36.54], [0.12, 10.14, 34.49], [3.06, 8.44, 34.35], [0.11, 6.74, 34.35], [3.05, 10.14, 32.15], [4.53, 7.59, 32.15], [1.58, 7.59, 32.15], [0.11, 10.15, 30.05], [3.06, 8.46, 29.94], [0.08, 6.76, 29.97], [3.06, 10.09, 27.68], [4.48, 7.63, 27.72], [1.54, 7.59, 27.78], [6.0, 0.14, 25.81], [2.76, 8.26, 25.4], [0.27, 6.64, 25.33]], "relaxed_positions_A": [[-0.0, 2.26, 6.66], [1.96, 1.13, 7.29], [0.0, 0.01, 8.82], [-0.0, 2.26, 10.32], [1.96, 1.13, 10.99], [0.0, 2.27, 12.76], [1.96, 1.13, 13.42], [0.0, 0.0, 14.91], [0.0, 2.27, 16.4], [1.96, 1.13, 17.05], [0.03, 2.3, 18.96], [2.03, 1.16, 19.52], [11.71, 0.04, 21.06], [0.03, 2.2, 22.41], [1.91, 1.08, 23.16], [-1.96, 5.66, 6.66], [-0.0, 4.53, 7.29], [-1.96, 3.4, 8.82], [-1.96, 5.66, 10.32], [0.0, 4.53, 10.99], [-1.96, 5.66, 12.76], [0.0, 4.53, 13.42], [-1.96, 3.4, 14.91], [-1.96, 5.66, 16.4], [0.0, 4.53, 17.05], [-1.99, 5.62, 18.84], [-0.01, 4.59, 19.53], [9.5, 3.21, 21.07], [-1.93, 5.68, 22.33], [0.07, 4.49, 22.1], [-3.93, 9.06, 6.66], [-1.96, 7.92, 7.29], [-3.92, 6.8, 8.82], [-3.93, 9.06, 10.32], [-1.96, 7.93, 10.99], [-3.92, 9.06, 12.76], [-1.96, 7.93, 13.42], [-3.92, 6.8, 14.91], [-3.92, 9.06, 16.4], [-1.96, 7.93, 17.05], [-3.95, 9.08, 18.89], [-1.96, 7.93, 19.47], [7.82, 6.67, 21.03], [-3.87, 9.03, 22.51], [-1.92, 7.9, 22.93], [3.92, 2.26, 6.66], [5.88, 1.13, 7.29], [3.93, 0.01, 8.82], [3.92, 2.26, 10.32], [5.89, 1.13, 10.99], [3.92, 2.27, 12.76], [5.89, 1.13, 13.42], [-1.96, 10.2, 14.91], [3.92, 2.27, 16.4], [5.89, 1.13, 17.05], [3.97, 2.25, 18.78], [5.91, 1.16, 19.5], [4.01, 0.09, 21.04], [3.97, 2.23, 22.67], [5.9, 0.87, 23.45], [1.96, 5.66, 6.66], [3.92, 4.53, 7.29], [1.96, 3.4, 8.82], [1.96, 5.66, 10.32], [3.93, 4.53, 10.99], [1.96, 5.66, 12.76], [3.92, 4.53, 13.42], [1.96, 3.4, 14.91], [1.96, 5.66, 16.4], [3.92, 4.53, 17.05], [1.99, 5.65, 18.93], [3.98, 4.5, 19.52], [2.42, 3.27, 21.08], [2.09, 5.59, 22.4], [3.86, 4.56, 23.5], [-0.0, 9.06, 6.66], [1.96, 7.92, 7.29], [0.0, 6.8, 8.82], [-0.0, 9.06, 10.32], [1.96, 7.93, 10.99], [0.0, 9.06, 12.76], [1.96, 7.93, 13.42], [0.0, 6.8, 14.91], [0.0, 9.06, 16.4], [1.96, 7.93, 17.05], [0.02, 9.11, 18.85], [1.9, 7.91, 19.53], [-0.19, 6.91, 20.71], [0.0, 9.03, 22.33], [2.04, 7.89, 22.1], [7.85, 2.26, 6.66], [9.81, 1.13, 7.29], [7.85, 0.01, 8.82], [7.85, 2.26, 10.32], [9.81, 1.13, 10.99], [7.85, 2.27, 12.76], [9.81, 1.13, 13.42], [1.96, 10.2, 14.91], [7.85, 2.27, 16.4], [9.81, 1.13, 17.05], [7.82, 2.28, 18.76], [9.76, 1.16, 19.51], [7.86, 0.37, 21.07], [7.88, 2.24, 22.65], [10.07, 0.98, 23.46], [5.88, 5.66, 6.66], [7.85, 4.53, 7.29], [5.89, 3.4, 8.82], [5.88, 5.66, 10.32], [7.85, 4.53, 10.99], [5.89, 5.66, 12.76], [7.85, 4.53, 13.42], [5.89, 3.4, 14.91], [5.89, 5.66, 16.4], [7.85, 4.53, 17.05], [5.92, 5.64, 18.78], [7.84, 4.5, 19.5], [5.96, 3.35, 21.29], [5.94, 5.63, 22.67], [8.07, 4.66, 23.45], [3.92, 9.06, 6.66], [5.88, 7.92, 7.29], [3.93, 6.8, 8.82], [3.92, 9.06, 10.32], [5.89, 7.93, 10.99], [3.92, 9.06, 12.76], [5.89, 7.93, 13.42], [3.92, 6.8, 14.91], [3.92, 9.06, 16.4], [5.89, 7.93, 17.05], [3.91, 9.02, 18.96], [5.9, 7.86, 19.52], [4.26, 6.46, 21.08], [4.0, 9.07, 22.42], [5.92, 7.99, 23.15], [0.04, 5.09, 36.68], [1.51, 2.54, 36.68], [-1.44, 2.54, 36.68], [-2.9, 5.09, 34.63], [0.04, 3.39, 34.5], [8.87, 1.69, 34.49], [0.04, 5.08, 32.29], [1.51, 2.53, 32.29], [-1.43, 2.53, 32.29], [-2.94, 5.05, 30.14], [0.05, 3.33, 30.06], [8.93, 1.65, 30.07], [0.02, 5.12, 27.91], [1.48, 2.54, 27.82], [-1.41, 2.56, 27.8], [8.74, 5.1, 25.8], [0.14, 3.63, 25.57], [8.7, 1.79, 25.7], [5.92, 5.09, 36.68], [7.39, 2.54, 36.68], [4.45, 2.54, 36.68], [2.98, 5.09, 34.63], [5.93, 3.39, 34.5], [2.98, 1.69, 34.49], [5.92, 5.08, 32.29], [7.4, 2.53, 32.29], [4.45, 2.53, 32.29], [2.93, 5.12, 30.13], [5.85, 3.43, 30.04], [2.97, 1.76, 30.06], [5.94, 5.13, 27.77], [7.41, 2.53, 27.98], [4.42, 2.5, 27.77], [3.27, 4.91, 25.84], [6.14, 3.25, 25.66], [2.75, 1.48, 25.62], [-2.91, 10.19, 36.68], [-1.44, 7.64, 36.68], [-4.38, 7.64, 36.68], [-5.84, 10.18, 34.63], [-2.9, 8.49, 34.5], [5.92, 6.79, 34.49], [-2.91, 10.18, 32.29], [-1.43, 7.63, 32.29], [-4.38, 7.63, 32.29], [-5.79, 10.15, 30.07], [-2.81, 8.42, 30.06], [5.87, 6.75, 30.06], [-2.88, 10.18, 27.93], [-1.41, 7.62, 27.7], [-4.36, 7.61, 27.93], [-6.18, 10.38, 25.55], [-3.16, 8.63, 25.68], [5.96, 7.1, 25.61], [2.98, 10.19, 36.68], [4.45, 7.64, 36.68], [1.5, 7.64, 36.68], [0.04, 10.18, 34.63], [2.98, 8.49, 34.5], [0.04, 6.79, 34.49], [2.98, 10.18, 32.29], [4.45, 7.63, 32.29], [1.51, 7.63, 32.29], [0.05, 10.23, 30.14], [3.03, 8.5, 30.06], [-0.05, 6.84, 30.07], [2.98, 10.15, 27.8], [4.44, 7.66, 27.83], [1.47, 7.63, 27.9], [5.86, 0.08, 25.81], [2.84, 8.26, 25.57], [0.33, 6.61, 25.48]], "largest_force_eV_per_A": 0.049}, "run_times": ["structure search with the learned potential PET-MAD and D3 (207 atoms): 379 s on 16 vCPUs (AMD EPYC).", "r²SCAN+rVV10 potentials and edges of a bulk crystal in our DFT code (5 atoms): 6 s on 16 vCPUs (AMD EPYC).", "HSE06 band edges of a bulk crystal in our DFT code (5 atoms): 7 s on 16 vCPUs (AMD EPYC).", "r²SCAN+rVV10 relaxation of a slab in our DFT code, 6 runs (72 to 207 atoms): 63 to 3,695 s each on 16 vCPUs (AMD EPYC, Intel Xeon).", "r²SCAN+rVV10 single point of a slab in our DFT code, 2 runs (207 atoms): 453 to 573 s each on 60 vCPUs (Intel Xeon).", "r²SCAN+rVV10 single point of a slab in our DFT code, 3 runs (72 to 135 atoms): 81 to 170 s each on 16 vCPUs (AMD EPYC, Intel Xeon)."]}